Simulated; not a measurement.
{"material": "P6₃/mmc BN(0001) on F-43m GaP(110)", "family": "junctions of semiconductors and insulators", "design": {"substrate": "GaP", "film": "BN", "fit": 1}, "method": "One abrupt interface between two stoichiometric slabs in vacuum, at 0 K, with the film strained to the substrate. Indices are on the axes of each space group's standard setting. Each crystal was relaxed beforehand in r²SCAN+rVV10 in VASP. The learned potential PET-MAD ranked its faces and endings, and with D3 chose the arrangement, and but for magnetic metals and some other magnets set the film's thinning and inner displacements and each slab's far face, which DFT holds as they are. r²SCAN+rVV10 in our DFT code (PAW, 480 eV, dipole correction) relaxed up to 6 Å on each side of the interface, and the same atoms of each slab alone, for up to three pairs of endings. The values are those of the pair with the highest work of separation less the cost of its two cuts, which is the potential's less what the bare slabs gain in DFT. Band edges are those of the unstrained bulk crystals in HSE06, plus any spin–orbit shift from r²SCAN in VASP, lined up by the atoms' potentials in each slab's middle, and followed to the interface along any field there.", "check_against_measurements": {"summary": "The valence offsets were compared with published measurements on 103 pairs, whatever face was measured, and the conduction offsets on 40, many of them derived from measured gaps. They were 0.91 and 0.93 eV off (root mean square). Half of the valence offsets were within 0.38 eV, but 19 missed by over 1 eV, and the worst by 3.9 eV. Sorted afterwards, those with a face that is said to be made neutral by a partly filled plane, or with a warning of a field, did no better than predicting no change, and those with a gap of over 6 eV were about 1.2 eV off. The work and the dipole are unchecked. About a fifth of the library was added after this comparison: most of its magnets, ordered alloys and semimetals, every crystal of over 24 atoms, and those with Pr, Nd or a noble gas.", "properties": {"valence offset": {"bar": "missed, with a mean error in a change of 0.92 eV, against a bar of 0.35 and 1.76 for predicting no change", "least_change_taken_as_resolved": "0.95 eV"}, "conduction offset": {"bar": "missed, with a mean error in a change of 0.70 eV, against a bar of 0.35 and 1.42 for predicting no change", "least_change_taken_as_resolved": "0.95 eV"}}}, "known_limit": "Our DFT code often warns that a k-mesh, which is shifted off Γ, lacks the crystal's symmetry. For 107 bulk crystals with that warning, the HSE06 gaps were within 0.1 eV of VASP's. Its effect on the slabs is untested.", "warnings": ["Nothing tests how far the two crystals would react in time, or whether this interface could be grown. Other faces, endings or oxygen contents can give very different values."], "substrate": {"formula": "GaP", "space_group": "F-43m", "lattice_lengths_A": [5.434, 5.434, 5.434], "face": "(110)", "cells_in_the_ending": 1, "outer_planes_before_relaxing": "GaP, GaP at 1.9 Å", "on_the_relaxed_bare_face": "each element's outermost atom lies at a depth of 0.0 Å for P and 0.6 Å for Ga", "hse06_gap_eV": 2.21, "r2scan_rvv10_gap_without_spin_orbit_coupling_eV": 1.79, "spin_orbit_coupling_included": true, "bare_ionisation_energy_eV": 5.75, "bare_electron_affinity_eV": 3.54}, "film": {"formula": "BN", "space_group": "P6_3/mmc", "lattice_lengths_A": [2.502, 2.502, 6.471], "face": "(0001)", "cells_in_the_ending": 1, "outer_planes_before_relaxing": "BN, BN at 3.2 Å", "on_the_relaxed_bare_face": "each element's outermost atom lies at a depth of 0.0 Å for N and 0.0 Å for B", "note": "The lattice lengths are the unstrained crystal's, and the bare levels the strained film's.", "hse06_gap_eV": 5.52, "r2scan_rvv10_gap_without_spin_orbit_coupling_eV": 4.72, "spin_orbit_coupling_included": false, "bare_ionisation_energy_eV": 6.81, "bare_electron_affinity_eV": 1.29}, "fit": "15 cells of BN(0001) on 4 of GaP(110), with [11-20] along [1-10], in 83.5 Å² and 260 atoms; the film is strained by +2.4% and +0.3% in the plane and +0.6% along its normal", "values": {"valence_offset_eV": -1.3, "conduction_offset_eV": 2.01, "work_of_separation_J_per_m2": 0.26, "shortest_distance_across_A": 3.4, "interface_dipole_eV": -0.24, "alignment": "straddling (type I), with the lower conduction edge in GaP and the higher valence edge in GaP"}, "standard_errors": {}, "definitions": {"valence_offset_eV": "The film's valence edge less the substrate's.", "conduction_offset_eV": "The film's conduction edge less the substrate's.", "work_of_separation_J_per_m2": "The energy to part the interface into two relaxed slabs, with the film still strained.", "shortest_distance_across_A": "The shortest distance between an atom of the substrate and one of the film.", "interface_dipole_eV": "How far joining raises the film's levels against the substrate's, from where a common vacuum level puts them."}, "search": ["the learned potential PET-MAD, with D3's dispersion, relaxed 32 placings, and has a work of separation of 0.23 J/m² for this one", "GaP ends, before relaxing and in one cell of its face, in GaP, GaP at 1.9 Å", "BN ends, before relaxing and in one cell of its face, in BN, BN at 3.2 Å"], "other_endings": [], "bonding": "shortest distance across 3.40 Å (B–P, the film's atom first); contacts within 1.17 times their covalent radii and 0.7 Å of both atoms' shortest: none", "structure": {"cell_A": [[-7.685, 0.0, 0.0], [-3.843, -10.869, 0.0], [0.0, 0.0, 51.2]], "symbols": "Ga P Ga P Ga P Ga P Ga P Ga P Ga P Ga P Ga P Ga P Ga P Ga P Ga P Ga P Ga P Ga P Ga P Ga P Ga P Ga P Ga P Ga P Ga P Ga P Ga P Ga P Ga P Ga P Ga P Ga P Ga P Ga P Ga P Ga P Ga P Ga P Ga P Ga P Ga P Ga P B N B N B N B N B N B N B N B N B N B N B N B N B N B N B N B N B N B N B N B N B N B N B N B N B N B N B N B N B N B N B N B N B N B N B N B N B N B N B N B N B N B N B N B N B N B N B N B N B N B N B N B N B N B N B N B N B N B N B N B N B N B N B N B N B N B N B N B N B N B N B N B N B N B N B N B N B N B N B N B N B N B N B N B N B N B N B N B N B N B N", "substrate_atoms": 80, "positions_from_the_learned_potential_A": [[-5.77, -3.1, 7.33], [-7.69, -4.23, 6.73], [-7.69, -5.43, 8.78], [-5.77, -1.36, 8.87], [-5.76, -2.73, 10.79], [-7.69, -4.1, 10.76], [-7.69, -5.43, 12.69], [-5.76, -1.36, 12.69], [-5.76, -2.72, 14.61], [-7.69, -4.08, 14.61], [-7.69, -5.43, 16.54], [-5.76, -1.36, 16.54], [-5.76, -2.72, 18.46], [-7.69, -4.08, 18.46], [-7.68, -5.44, 20.36], [-5.76, -1.38, 20.4], [-5.76, -2.71, 22.38], [-7.68, -4.07, 22.31], [-7.68, -5.83, 23.82], [-5.76, -1.47, 24.41], [-1.93, -3.1, 7.33], [-3.85, -4.23, 6.73], [-3.84, -5.43, 8.78], [-1.92, -1.36, 8.87], [-1.92, -2.73, 10.79], [-3.84, -4.1, 10.76], [-3.84, -5.43, 12.69], [-1.92, -1.36, 12.69], [-1.92, -2.72, 14.61], [-3.84, -4.08, 14.61], [-3.84, -5.43, 16.54], [-1.92, -1.36, 16.54], [-1.92, -2.72, 18.46], [-3.84, -4.08, 18.46], [-3.84, -5.44, 20.36], [-1.92, -1.39, 20.4], [-1.92, -2.71, 22.38], [-3.84, -4.07, 22.3], [-3.84, -5.83, 23.82], [-1.91, -1.47, 24.41], [-5.77, -8.53, 7.33], [-7.69, -9.67, 6.73], [-7.69, -10.87, 8.78], [-5.77, -6.79, 8.87], [-5.76, -8.17, 10.79], [-7.69, -9.53, 10.76], [-3.84, 0.0, 12.69], [-5.76, -6.79, 12.69], [-5.76, -8.15, 14.61], [-7.69, -9.51, 14.61], [-3.84, 0.0, 16.54], [-5.76, -6.79, 16.54], [-5.76, -8.15, 18.46], [-7.69, -9.51, 18.46], [-3.84, -0.02, 20.35], [-5.76, -6.8, 20.38], [-5.76, -8.15, 22.33], [-7.68, -9.5, 22.26], [-3.84, -0.34, 23.82], [-5.76, -6.97, 24.39], [-9.61, -8.53, 7.33], [-3.85, -9.67, 6.73], [-3.84, -10.87, 8.78], [-9.61, -6.79, 8.87], [-9.61, -8.17, 10.79], [-3.84, -9.53, 10.76], [0.0, 0.0, 12.69], [-9.61, -6.79, 12.69], [-9.61, -8.15, 14.61], [-3.84, -9.51, 14.61], [0.0, 0.0, 16.54], [-9.61, -6.79, 16.54], [-9.61, -8.15, 18.46], [-3.84, -9.51, 18.46], [-7.68, -0.02, 20.35], [-9.61, -6.8, 20.38], [-9.6, -8.15, 22.33], [-3.84, -9.5, 22.27], [-7.68, -0.34, 23.83], [-9.6, -6.97, 24.39], [-6.22, -7.27, 44.47], [-4.94, -6.55, 44.47], [-4.95, -6.55, 41.12], [-6.23, -7.26, 41.12], [-6.24, -7.27, 37.73], [-4.96, -6.55, 37.73], [-4.95, -6.55, 34.48], [-6.23, -7.26, 34.48], [-6.25, -7.27, 31.09], [-4.97, -6.55, 31.09], [-4.97, -6.52, 27.74], [-6.25, -7.24, 27.76], [-7.5, -9.45, 44.47], [-6.22, -8.73, 44.47], [-6.23, -8.72, 41.12], [-7.51, -9.44, 41.12], [-7.52, -9.44, 37.73], [-6.24, -8.72, 37.73], [-6.23, -8.72, 34.48], [-7.51, -9.44, 34.48], [-7.53, -9.44, 31.09], [-6.25, -8.72, 31.1], [-6.25, -8.69, 27.71], [-7.53, -9.42, 27.7], [-4.94, -0.75, 44.47], [-3.66, -0.03, 44.47], [-3.67, -0.02, 41.12], [-4.95, -0.74, 41.12], [-4.96, -0.75, 37.73], [-3.67, -0.03, 37.73], [-3.67, -0.02, 34.48], [-4.95, -0.74, 34.48], [-4.96, -0.75, 31.09], [-3.68, -0.03, 31.1], [-3.69, -0.0, 27.74], [-4.97, -0.72, 27.75], [-6.22, -2.93, 44.47], [-4.94, -2.21, 44.47], [-4.95, -2.2, 41.12], [-6.23, -2.92, 41.12], [-6.24, -2.92, 37.73], [-4.96, -2.2, 37.73], [-4.95, -2.2, 34.48], [-6.23, -2.92, 34.48], [-6.25, -2.92, 31.09], [-4.97, -2.2, 31.09], [-4.97, -2.17, 27.74], [-6.25, -2.9, 27.75], [-7.5, -5.1, 44.47], [-6.22, -4.38, 44.47], [-6.23, -4.37, 41.12], [-7.51, -5.09, 41.12], [-7.52, -5.09, 37.73], [-6.24, -4.37, 37.73], [-6.23, -4.37, 34.48], [-7.51, -5.09, 34.48], [-7.53, -5.09, 31.1], [-6.25, -4.37, 31.1], [-6.25, -4.35, 27.73], [-7.53, -5.07, 27.72], [-3.66, -7.27, 44.47], [-2.38, -6.55, 44.47], [-2.39, -6.55, 41.12], [-3.67, -7.26, 41.12], [-3.67, -7.27, 37.73], [-2.39, -6.55, 37.73], [-2.39, -6.55, 34.48], [-3.67, -7.26, 34.48], [-3.69, -7.27, 31.09], [-2.41, -6.55, 31.09], [-2.4, -6.52, 27.73], [-3.68, -7.24, 27.73], [-4.94, -9.45, 44.47], [-3.66, -8.73, 44.47], [-3.67, -8.72, 41.12], [-4.95, -9.44, 41.12], [-4.96, -9.44, 37.73], [-3.67, -8.72, 37.73], [-3.67, -8.72, 34.48], [-4.95, -9.44, 34.48], [-4.97, -9.44, 31.09], [-3.69, -8.72, 31.09], [-3.68, -8.7, 27.7], [-4.97, -9.42, 27.69], [-2.38, -0.75, 44.47], [-1.1, -0.03, 44.47], [-1.1, -0.02, 41.12], [-2.39, -0.74, 41.12], [-2.39, -0.75, 37.73], [-1.11, -0.03, 37.73], [-1.11, -0.02, 34.48], [-2.39, -0.74, 34.48], [-2.4, -0.75, 31.09], [-1.12, -0.03, 31.09], [-1.12, -0.0, 27.73], [-2.41, -0.72, 27.76], [-3.66, -2.93, 44.47], [-2.38, -2.21, 44.47], [-2.39, -2.2, 41.12], [-3.67, -2.92, 41.12], [-3.67, -2.92, 37.73], [-2.39, -2.2, 37.73], [-2.39, -2.2, 34.48], [-3.67, -2.92, 34.48], [-3.69, -2.92, 31.09], [-2.41, -2.2, 31.09], [-2.4, -2.17, 27.74], [-3.69, -2.89, 27.74], [-4.94, -5.1, 44.47], [-3.66, -4.38, 44.47], [-3.67, -4.37, 41.12], [-4.95, -5.09, 41.12], [-4.96, -5.09, 37.73], [-3.67, -4.37, 37.73], [-3.67, -4.37, 34.48], [-4.95, -5.09, 34.48], [-4.96, -5.09, 31.09], [-3.68, -4.37, 31.09], [-3.69, -4.35, 27.73], [-4.97, -5.07, 27.73], [-8.79, -7.27, 44.47], [-7.51, -6.55, 44.47], [-7.51, -6.55, 41.12], [-8.79, -7.26, 41.12], [-8.8, -7.27, 37.73], [-7.52, -6.55, 37.73], [-7.51, -6.55, 34.48], [-8.79, -7.26, 34.48], [-8.81, -7.27, 31.09], [-7.53, -6.55, 31.09], [-7.53, -6.53, 27.75], [-8.81, -7.24, 27.76], [-10.07, -9.45, 44.47], [-8.79, -8.73, 44.47], [-8.79, -8.72, 41.12], [-10.07, -9.44, 41.12], [-10.08, -9.44, 37.73], [-8.8, -8.72, 37.73], [-8.8, -8.72, 34.48], [-10.08, -9.44, 34.48], [-10.09, -9.44, 31.09], [-8.81, -8.72, 31.09], [-8.81, -8.69, 27.71], [-10.09, -9.42, 27.69], [-7.5, -0.75, 44.47], [-6.22, -0.03, 44.47], [-6.23, -0.02, 41.12], [-7.51, -0.74, 41.12], [-7.52, -0.75, 37.73], [-6.24, -0.03, 37.73], [-6.23, -0.02, 34.48], [-7.51, -0.74, 34.48], [-7.53, -0.75, 31.09], [-6.25, -0.03, 31.09], [-6.25, -0.0, 27.72], [-7.53, -0.72, 27.72], [-1.1, -2.93, 44.47], [-7.51, -2.21, 44.47], [-7.51, -2.2, 41.12], [-1.11, -2.92, 41.12], [-1.11, -2.92, 37.73], [-7.52, -2.2, 37.73], [-7.51, -2.2, 34.48], [-1.11, -2.92, 34.48], [-1.12, -2.92, 31.09], [-7.53, -2.2, 31.09], [-7.53, -2.18, 27.74], [-1.12, -2.89, 27.75], [-2.38, -5.1, 44.47], [-8.79, -4.38, 44.47], [-8.79, -4.37, 41.12], [-2.39, -5.09, 41.12], [-2.39, -5.09, 37.73], [-8.8, -4.37, 37.73], [-8.8, -4.37, 34.48], [-2.39, -5.09, 34.48], [-2.4, -5.09, 31.09], [-8.81, -4.38, 31.1], [-8.81, -4.35, 27.73], [-2.41, -5.07, 27.73]], "relaxed_positions_A": [[-5.77, -3.1, 7.33], [-7.69, -4.23, 6.73], [-7.69, -5.43, 8.78], [-5.77, -1.36, 8.87], [-5.76, -2.73, 10.79], [-7.69, -4.1, 10.76], [-7.69, -5.43, 12.69], [-5.76, -1.36, 12.69], [-5.76, -2.72, 14.61], [-7.69, -4.08, 14.61], [-7.69, -5.43, 16.54], [-5.76, -1.36, 16.54], [-5.76, -2.72, 18.46], [-7.69, -4.08, 18.46], [-7.69, -5.44, 20.37], [-5.76, -1.38, 20.4], [-5.77, -2.7, 22.39], [-7.69, -4.07, 22.32], [-7.69, -5.82, 23.85], [-5.76, -1.49, 24.43], [-1.93, -3.1, 7.33], [-3.85, -4.23, 6.73], [-3.84, -5.43, 8.78], [-1.92, -1.36, 8.87], [-1.92, -2.73, 10.79], [-3.84, -4.1, 10.76], [-3.84, -5.43, 12.69], [-1.92, -1.36, 12.69], [-1.92, -2.72, 14.61], [-3.84, -4.08, 14.61], [-3.84, -5.43, 16.54], [-1.92, -1.36, 16.54], [-1.92, -2.72, 18.46], [-3.84, -4.08, 18.46], [-3.84, -5.44, 20.37], [-1.92, -1.38, 20.4], [-1.92, -2.7, 22.39], [-3.84, -4.06, 22.31], [-3.84, -5.82, 23.83], [-1.92, -1.5, 24.44], [-5.77, -8.53, 7.33], [-7.69, -9.67, 6.73], [-7.69, -10.87, 8.78], [-5.77, -6.79, 8.87], [-5.76, -8.17, 10.79], [-7.69, -9.53, 10.76], [-3.84, 0.0, 12.69], [-5.76, -6.79, 12.69], [-5.76, -8.15, 14.61], [-7.69, -9.51, 14.61], [-3.84, 0.0, 16.54], [-5.76, -6.79, 16.54], [-5.76, -8.15, 18.46], [-7.69, -9.51, 18.46], [-3.84, -0.01, 20.37], [-5.76, -6.81, 20.39], [-5.76, -8.14, 22.37], [-7.69, -9.49, 22.29], [-3.84, -0.35, 23.84], [-5.76, -6.97, 24.42], [-9.61, -8.53, 7.33], [-3.85, -9.67, 6.73], [-3.84, -10.87, 8.78], [-9.61, -6.79, 8.87], [-9.61, -8.17, 10.79], [-3.84, -9.53, 10.76], [0.0, 0.0, 12.69], [-9.61, -6.79, 12.69], [-9.61, -8.15, 14.61], [-3.84, -9.51, 14.61], [0.0, 0.0, 16.54], [-9.61, -6.79, 16.54], [-9.61, -8.15, 18.46], [-3.84, -9.51, 18.46], [-7.69, -0.01, 20.36], [-9.61, -6.81, 20.4], [-9.61, -8.13, 22.37], [-3.84, -9.5, 22.29], [-7.69, -0.36, 23.84], [-9.61, -6.96, 24.43], [-6.23, -7.22, 44.33], [-4.95, -6.5, 44.33], [-4.96, -6.5, 40.98], [-6.24, -7.22, 40.98], [-6.25, -7.22, 37.59], [-4.97, -6.5, 37.59], [-4.96, -6.5, 34.34], [-6.24, -7.22, 34.34], [-6.25, -7.27, 31.06], [-4.97, -6.55, 31.06], [-4.96, -6.52, 27.77], [-6.24, -7.24, 27.81], [-7.51, -9.4, 44.33], [-6.23, -8.68, 44.33], [-6.24, -8.67, 40.98], [-7.52, -9.39, 40.98], [-7.53, -9.39, 37.59], [-6.25, -8.67, 37.59], [-6.24, -8.67, 34.34], [-7.52, -9.39, 34.34], [-7.53, -9.44, 31.06], [-6.25, -8.72, 31.06], [-6.24, -8.69, 27.77], [-7.52, -9.41, 27.75], [-4.95, -0.7, 44.33], [-3.67, 0.02, 44.33], [-3.68, 0.03, 40.98], [-4.96, -0.69, 40.98], [-4.96, -0.7, 37.59], [-3.68, 0.02, 37.59], [-3.68, 0.03, 34.34], [-4.96, -0.69, 34.34], [-4.97, -0.74, 31.06], [-3.69, -0.03, 31.06], [-3.68, -0.0, 27.77], [-4.96, -0.72, 27.77], [-6.23, -2.88, 44.33], [-4.95, -2.16, 44.33], [-4.96, -2.15, 40.98], [-6.24, -2.87, 40.98], [-6.25, -2.87, 37.59], [-4.97, -2.15, 37.59], [-4.96, -2.15, 34.34], [-6.24, -2.87, 34.34], [-6.25, -2.92, 31.06], [-4.97, -2.2, 31.06], [-4.96, -2.17, 27.76], [-6.24, -2.89, 27.77], [-7.51, -5.05, 44.33], [-6.23, -4.33, 44.33], [-6.24, -4.32, 40.98], [-7.52, -5.04, 40.98], [-7.53, -5.04, 37.59], [-6.25, -4.32, 37.59], [-6.24, -4.32, 34.34], [-7.52, -5.04, 34.34], [-7.53, -5.09, 31.06], [-6.25, -4.37, 31.06], [-6.24, -4.35, 27.75], [-7.52, -5.07, 27.74], [-3.67, -7.22, 44.33], [-2.39, -6.5, 44.33], [-2.4, -6.5, 40.98], [-3.68, -7.22, 40.98], [-3.68, -7.22, 37.59], [-2.4, -6.5, 37.59], [-2.4, -6.5, 34.34], [-3.68, -7.22, 34.34], [-3.69, -7.27, 31.06], [-2.41, -6.55, 31.06], [-2.39, -6.52, 27.77], [-3.68, -7.24, 27.77], [-4.95, -9.4, 44.33], [-3.67, -8.68, 44.33], [-3.68, -8.67, 40.98], [-4.96, -9.39, 40.98], [-4.96, -9.39, 37.59], [-3.68, -8.67, 37.59], [-3.68, -8.67, 34.34], [-4.96, -9.39, 34.34], [-4.97, -9.44, 31.06], [-3.69, -8.72, 31.05], [-3.68, -8.69, 27.75], [-4.96, -9.41, 27.75], [-2.39, -0.7, 44.33], [-1.11, 0.02, 44.33], [-1.11, 0.03, 40.98], [-2.4, -0.69, 40.98], [-2.4, -0.7, 37.59], [-1.12, 0.02, 37.59], [-1.12, 0.03, 34.34], [-2.4, -0.69, 34.34], [-2.41, -0.75, 31.05], [-1.13, -0.03, 31.05], [-1.12, -0.0, 27.76], [-2.4, -0.72, 27.78], [-3.67, -2.88, 44.33], [-2.39, -2.16, 44.33], [-2.4, -2.15, 40.98], [-3.68, -2.87, 40.98], [-3.68, -2.87, 37.59], [-2.4, -2.15, 37.59], [-2.4, -2.15, 34.34], [-3.68, -2.87, 34.34], [-3.69, -2.92, 31.06], [-2.41, -2.2, 31.06], [-2.4, -2.18, 27.76], [-3.68, -2.89, 27.75], [-4.95, -5.05, 44.33], [-3.67, -4.33, 44.33], [-3.68, -4.32, 40.98], [-4.96, -5.04, 40.98], [-4.96, -5.04, 37.59], [-3.68, -4.32, 37.59], [-3.68, -4.32, 34.34], [-4.96, -5.04, 34.34], [-4.97, -5.09, 31.06], [-3.69, -4.37, 31.05], [-3.68, -4.35, 27.75], [-4.96, -5.07, 27.75], [-8.8, -7.22, 44.33], [-7.52, -6.5, 44.33], [-7.52, -6.5, 40.98], [-8.8, -7.22, 40.98], [-8.81, -7.22, 37.59], [-7.53, -6.5, 37.59], [-7.52, -6.5, 34.34], [-8.8, -7.22, 34.34], [-8.81, -7.27, 31.06], [-7.53, -6.55, 31.06], [-7.52, -6.53, 27.78], [-8.8, -7.24, 27.8], [-10.08, -9.4, 44.33], [-8.8, -8.68, 44.33], [-8.8, -8.67, 40.98], [-10.08, -9.39, 40.98], [-10.09, -9.39, 37.59], [-8.81, -8.67, 37.59], [-8.8, -8.67, 34.34], [-10.09, -9.39, 34.34], [-10.09, -9.44, 31.06], [-8.81, -8.72, 31.06], [-8.8, -8.69, 27.77], [-10.08, -9.41, 27.75], [-7.51, -0.7, 44.33], [-6.23, 0.02, 44.33], [-6.24, 0.03, 40.98], [-7.52, -0.69, 40.98], [-7.53, -0.7, 37.59], [-6.25, 0.02, 37.59], [-6.24, 0.03, 34.34], [-7.52, -0.69, 34.34], [-7.53, -0.75, 31.06], [-6.25, -0.02, 31.05], [-6.24, 0.0, 27.76], [-7.52, -0.72, 27.75], [-1.11, -2.88, 44.33], [-7.52, -2.16, 44.33], [-7.52, -2.15, 40.98], [-1.11, -2.87, 40.98], [-1.12, -2.87, 37.59], [-7.53, -2.15, 37.59], [-7.52, -2.15, 34.34], [-1.12, -2.87, 34.34], [-1.13, -2.92, 31.06], [-7.53, -2.2, 31.05], [-7.52, -2.17, 27.76], [-1.11, -2.89, 27.77], [-2.39, -5.05, 44.33], [-8.8, -4.33, 44.33], [-8.8, -4.32, 40.98], [-2.4, -5.04, 40.98], [-2.4, -5.04, 37.59], [-8.81, -4.32, 37.59], [-8.8, -4.32, 34.34], [-2.4, -5.04, 34.34], [-2.41, -5.09, 31.06], [-8.81, -4.37, 31.05], [-8.8, -4.35, 27.75], [-2.4, -5.07, 27.75]], "largest_force_eV_per_A": 0.064}, "run_times": ["structure search with the learned potential PET-MAD and D3 (260 atoms): 1,194 s on 16 vCPUs (AMD EPYC).", "r²SCAN+rVV10 potentials and edges of a bulk crystal in our DFT code, 2 runs (2 to 4 atoms): 3 s each on 16 vCPUs (AMD EPYC).", "HSE06 band edges of a bulk crystal in our DFT code, 2 runs (2 to 4 atoms): 4 to 8 s each on 16 vCPUs (AMD EPYC, Intel Xeon).", "r²SCAN+rVV10 relaxation of a slab in our DFT code, 3 runs (80 to 260 atoms): 24 to 369 s each on 16 vCPUs (AMD EPYC).", "r²SCAN+rVV10 single point of a slab in our DFT code, 3 runs (80 to 260 atoms): 36 to 345 s each on 16 vCPUs (AMD EPYC)."]}